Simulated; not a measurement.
{"series": "Mo at the Σ9 (114)[1-10] symmetric tilt boundary of fcc metals", "what_changes": "the host", "about": "These values are gathered from the members' own records, and the series may have further members that aren't given here. A pair of members is compared in the methods that have both. The methods disagree on it if two put it in opposite orders, each by more than any stated margin, and it's otherwise too close to tell if one is within that margin. Signs are counted likewise. A percentage is null where the mean size is within the margin. Agreement between methods doesn't show that they're right.", "quantities": [{"quantity": "segregation energy, in eV: the guest's lowest form at the boundary less its lowest in the bulk, so negative where it's bound", "methods_and_checks": ["r²SCAN relaxations, from a learned potential's search, with the other methods as single points on those structures, scaled to their own lattices. They're at 0 K, with one guest in a small periodic cell. In our tests on 14 cases in metals, twice the area moved the lowest segregation energy by 0.04 eV on average (6% of the mean size, and at most 0.20 eV), and the change in the work of separation by 0.05 eV on average (5% of the mean size, and at most 0.39 eV). Harder searches on other potentials found a form over 0.05 eV lower, in the bulk or at the boundary, in none of 40 random cases, and on the faces in 1 of 40. This sort missed its lab check, of segregation energies in metals. Differences between guests' enthalpies in one metal were off by 0.43 eV, or 139% of their measured size. The median of three of our higher-energy boundaries stood for a polycrystal. Ours is the lowest site's energy at 0 K, while a measurement is made hot, and averages over many sites."], "members": [{"member": "Rh", "r²SCAN": -0.22, "PBEsol": -0.21, "RPBE": -0.17}, {"member": "Ir", "r²SCAN": -0.34, "PBEsol": -0.41, "RPBE": -0.33}], "agreement": {"margin": 0.05, "all methods": {"on_each_member's_sign": {"agree": 2, "disagree": 0}, "on_each_pair's_order": {"agree": 1, "disagree": 0}}, "PBEsol against r²SCAN": {"on_each_member's_sign": {"agree": 2, "disagree": 0}, "on_each_pair's_order": {"agree": 1, "disagree": 0}, "mean_difference": -0.03, "mean_absolute_difference_as_percent_of_the_mean_size": 14.3, "mean_absolute_difference_in_changes_between_members_as_percent_of_their_mean_size": 66.7}, "RPBE against r²SCAN": {"on_each_member's_sign": {"agree": 2, "disagree": 0}, "on_each_pair's_order": {"agree": 1, "disagree": 0}, "mean_difference": 0.03, "mean_absolute_difference_as_percent_of_the_mean_size": 10.7, "mean_absolute_difference_in_changes_between_members_as_percent_of_their_mean_size": 33.3}}}, {"quantity": "change in the ideal work of separation, in eV for each guest, when the boundary is parted into two free faces, with the guest in its lowest form on or just under either face", "methods_and_checks": ["r²SCAN relaxations, from a learned potential's search, with the other methods as single points on those structures, scaled to their own lattices. They're at 0 K, with one guest in a small periodic cell. In our tests on 14 cases in metals, twice the area moved the lowest segregation energy by 0.04 eV on average (6% of the mean size, and at most 0.20 eV), and the change in the work of separation by 0.05 eV on average (5% of the mean size, and at most 0.39 eV). Harder searches on other potentials found a form over 0.05 eV lower, in the bulk or at the boundary, in none of 40 random cases, and on the faces in 1 of 40. This sort passed its lab check, of the sign of a guest's effect on cohesion in metals. Most of those measurements are loose, and the size of the change is unchecked."], "members": [{"member": "Rh", "note": "In r²SCAN, on the faces, the cell without the guest is magnetic, which may be an artefact. So its faces are metastable, and the value of a guest that disturbs them is unsure by up to about 0.5 eV.", "r²SCAN": -0.25, "PBEsol": -0.26, "RPBE": -0.27}, {"member": "Ir", "note": "The parted cell's thin grains or its second boundary changed as it relaxed. ", "r²SCAN": -0.03, "PBEsol": 0.06, "RPBE": -0.03}], "agreement": {"margin": 0.05, "all methods": {"on_each_member's_sign": {"agree": 1, "disagree": 0, "too_close_to_tell": 1}, "on_each_pair's_order": {"agree": 1, "disagree": 0}}, "PBEsol against r²SCAN": {"on_each_member's_sign": {"agree": 1, "disagree": 0, "too_close_to_tell": 1}, "on_each_pair's_order": {"agree": 1, "disagree": 0}, "mean_difference": 0.04, "mean_absolute_difference_as_percent_of_the_mean_size": 35.7, "mean_absolute_difference_in_changes_between_members_as_percent_of_their_mean_size": 45.5}, "RPBE against r²SCAN": {"on_each_member's_sign": {"agree": 1, "disagree": 0, "too_close_to_tell": 1}, "on_each_pair's_order": {"agree": 1, "disagree": 0}, "mean_difference": -0.01, "mean_absolute_difference_as_percent_of_the_mean_size": 7.1, "mean_absolute_difference_in_changes_between_members_as_percent_of_their_mean_size": 9.1}}}]}